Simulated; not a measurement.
{"reaction": "TiCl4 + CH3SH → Ti(CH3S)Cl3 + HCl", "what": "Protolysis in the gas: the CH3S of CH3SH takes the place of Cl on Ti, and that leaves with its H.", "about": "One reaction of two uncharged molecules in the gas. The first is a precursor for atomic layer or chemical vapour deposition, a fragment of one or the product of its earlier exchanges, and the other a co-reactant, etchant, by-product or radical that it may meet. Such reactions run where doses overlap, and are only analogues of those on a surface. The reaction was listed by rule, so the same pair may react faster in another way, and its molecules may never have been made. Each is taken as a monomer, though some, such as BH3 and many of Al's, dimerise. Formulas show which atoms are joined, and no multiple bonds.", "method": {"program": "PySCF 2.15.1, in Gaussian basis sets with density fitting. Elements beyond Kr have scalar-relativistic core potentials, and lighter ones no relativity.", "search": "The learned potential OrbMol-v2 searched each molecule's shapes, conformers and spins. It sought the path from random guesses with the bonds half made, and by drawing the free molecules together, and followed each saddle down on both sides. Isomers of one complex are taken to interconvert freely.", "structures": "The lowest few forms of each molecule and the lowest path's saddles were relaxed in ωB97X-D3(BJ), in def2-TZVP with def2-SVP on C and H. So were that path's intermediates, and the reactants' complex and the deepest one where the potential binds them by over 34 kJ/mol, in one whole spin. That functional also gave the harmonic vibrations (by finite differences), the dipoles, the Mayer bond orders and the Hirshfeld charges, whose free atoms are spherical, spin-restricted Hartree–Fock ones.", "energies": "Single points on those structures in def2-TZVPD, with no counterpoise correction. ωB97M-V is the main method, and each molecule has the spin that is lowest in it. Open shells are unrestricted, and so is a singlet saddle, pair's complex or molecule with a partly filled d shell, where ωB97X-D3(BJ) finds that lower. Those states were tested for stability only in that functional, from which the others start. The d⁰ molecules of Cr, Ru and Os were tested too, unless a doubt says otherwise, but are taken as open shells only where all four functionals prefer that by 8 kJ/mol or more, since exact exchange favours it. Other singlet molecules are restricted and untested. r²SCAN has no exact exchange, and usually puts barriers too low. Spin–orbit coupling is left out, but for the levels of free O, OH and halogen atoms, which are from separate first-order PBE0 runs in our DFT code.", "CCSD(T)": "On restricted Hartree–Fock orbitals with a frozen core, in def2-TZVPP, plus MP2's change on going to def2-QZVPP. It isn't extrapolated to a complete basis. Transition metals' outer s and p shells, and the d shells of Ga to Br and In to I, are correlated in these valence bases with no counterpoise correction, which overbinds their saddles and complexes (by up to 26 kJ/mol, or 39%, in a few tests in MP2).", "thermal_terms": "Ideal gases at 1 bar, of rigid rotors with unscaled harmonic vibrations, each in one conformer. The entropy of modes under about 100 cm⁻¹ is damped by Grimme's formula. All the methods share these terms.", "rates": "Transition-state theory from the free reactants over each saddle, with Eckart's tunnelling. That is in series with their meeting, as hard spheres 5 Å across, and with the products' parting, by detailed balance with such a meeting (or for a single product, with its falling apart at kT/h). They're forward rates, in the limit of high pressure, with any complex in a steady state. An error of 10 kJ/mol changes one eightfold at 300 °C. The shared entropies' error can be tenfold too, and isn't in the spread."}, "known_errors": ["Against measurements on small molecules, ωB97M-V missed three of our five marks. Its reaction enthalpies are off by 7 kJ/mol on average (8%) in 27 cases with no transition metal, which passed, and by 20 (24%) in 14 with one, which missed. Its 16 rates of abstraction are off threefold on average, which passed. Its 12 other rates are off twentyfold, and their changes between like cases by 106%, which missed. The worst are its only two of transition metals: Ti(NMe2)4 with NH3 is ten million times too slow, for no known reason, and Fe(CO)4 with H2, which changes spin, 20,000 times too fast. Its 20 activation energies are off by 7 kJ/mol (42%), which missed. In that order CCSD(T), which lacks that Ti case, is off by 6%, 16%, elevenfold, eightfold and 21%. Four more cases have no calculated rate. Nearly all the rates are of silanes and germanes, and none is of Mo, W, Ru, Rh or Ir, nor of an exchange between centres, a silylation, an addition to an oxo or a transfer of O.", "In 47 random cases with a rate, most of them small, a separate search from other random starts gave one over ten times higher in 1 (2%), by 300,000 times, and over ten times lower in 2.", "DFT refines only the potential's lowest saddle for a stage, unless that fails. "], "molecules": {"TiCl4": {"spin": "singlet", "reacting_bonds": ["Ti–Cl 2.16 Å, order 1.20"], "dipole_D": 0.0, "symmetry_number": 12}, "CH3SH": {"spin": "singlet", "reacting_bonds": ["H–S 1.34 Å, order 0.98"], "dipole_D": 1.59, "symmetry_number": 1}, "Ti(CH3S)Cl3": {"spin": "singlet", "reacting_bonds": ["Ti–S 2.21 Å, order 1.32"], "dipole_D": 2.43, "symmetry_number": 1}, "HCl": {"spin": "singlet", "reacting_bonds": ["H–Cl 1.28 Å, order 0.99"], "dipole_D": 1.26, "symmetry_number": 1}}, "reaction_enthalpy_at_298_K_kJ_mol": {"ωB97M-V": 44.3, "PW6B95-D3(BJ)": 40.9, "PBE0-D3(BJ)": 40.5, "r²SCAN-D4": 43.6, "CCSD(T)": 39.2, "range": "5.1 kJ/mol, 12% of their mean size", "signs": "agree"}, "of_which_zero_point_kJ_mol": -4.8, "reaction_entropy_at_298_K_J_mol_K": 2.5, "ωB97M-V_reaction_free_energy_at_1_bar_kJ_mol": {"100 °C": 43.9, "200 °C": 44.3, "300 °C": 44.7, "400 °C": 45.1}, "paths": [{"whole_spin": "singlet", "tries": 192, "path": "The lowest found. A lower one may exist.", "stages": [{"saddle_between": "the reactants' complex and the products' complex, by descents in DFT", "imaginary_mode_cm-1": "429i", "enthalpy_over_the_free_reactants_at_298_K_kJ_mol": {"ωB97M-V": 77.8, "PW6B95-D3(BJ)": 68.7, "PBE0-D3(BJ)": 57.1, "r²SCAN-D4": 57.3, "CCSD(T)": 77.9, "range": "20.8 kJ/mol, 31% of their mean size", "signs": "agree"}, "of_which_zero_point_kJ_mol": -5.7, "entropy_at_298_K_J_mol_K": -147.8, "parting": ["Ti–Cl 2.67 Å, order 0.48", "H–S 1.74 Å, order 0.33"], "forming": ["Ti–S 2.38 Å, order 0.91", "H–Cl 1.45 Å, order 0.59"], "charge_on_the_first_reactants_atoms_e": -0.13, "structure_Å": "Ti 0.00 0.00 0.00; Cl -0.67 -1.03 1.80; Cl 1.39 1.07 -2.01; Cl -0.20 2.05 0.71; Cl -1.44 -0.69 -1.45; C 2.82 -0.15 1.32; H 2.27 -0.30 2.25; H 3.86 -0.48 1.44; H 2.82 0.92 1.05; S 2.08 -1.15 0.00; H 2.08 0.02 -1.29"}], "lowest_complexes_found": [{"what": "the reactants' complex", "enthalpy_over_the_free_reactants_at_298_K_kJ_mol": {"ωB97M-V": -29.4, "PW6B95-D3(BJ)": -33.6, "PBE0-D3(BJ)": -36.1, "r²SCAN-D4": -31.8, "range": "6.7 kJ/mol, 20% of their mean size", "signs": "agree"}, "entropy_at_298_K_J_mol_K": -145.9, "parting": ["Ti–Cl 2.19 Å, order 1.11", "H–S 1.34 Å, order 0.95"], "forming": ["Ti–S 2.66 Å, order 0.48", "H–Cl 3.18 Å, order 0.00"], "charge_on_the_first_reactants_atoms_e": -0.24}]}], "rates": {"°C": [100, 200, 300, 400], "log10_rate_constant_cm3_per_molecule_and_s": {"ωB97M-V": [-25.1, -22.7, -21.1, -19.9], "PW6B95-D3(BJ)": [-23.8, -21.7, -20.2, -19.2], "PBE0-D3(BJ)": [-22.2, -20.4, -19.2, -18.3], "r²SCAN-D4": [-22.2, -20.4, -19.2, -18.3], "CCSD(T)": [-25.1, -22.7, -21.1, -19.9], "range": [2.9, 2.3, 1.9, 1.6]}, "ωB97M-V_log10_chance_per_collision": [-15.6, -13.3, -11.7, -10.6], "ωB97M-V_limited_at_300_°C_by": "a saddle", "ωB97M-V_tunnelling_factor_at_the_highest_saddle": [1.1, 1.1, 1.1, 1.0]}, "run_times": ["search over shapes, conformers and spins, with the learned potential OrbMol-v2, 4 runs (2 to 9 atoms): 10 to 30 s each on 4 vCPUs (AMD EPYC, Intel Xeon).", "ωB97X-D3(BJ) relaxations and vibrations, and single points in four functionals, in PySCF, 2 runs (5 to 9 atoms): 186 to 346 s each on 8 vCPUs (AMD EPYC).", "ωB97X-D3(BJ) relaxations and vibrations, and single points in four functionals, in PySCF, 2 runs (2 to 6 atoms): 8 to 39 s each on 4 vCPUs (AMD EPYC).", "search for a reaction's path, with the learned potential OrbMol-v2, 2 runs (11 atoms): 220 to 429 s each on 16 vCPUs (AMD EPYC).", "ωB97X-D3(BJ) saddle search and vibrations, and single points in four functionals, in PySCF (11 atoms): 2,370 s on 8 vCPUs (AMD EPYC).", "ωB97X-D3(BJ) relaxation of a complex, its vibrations, and single points in four functionals, in PySCF (11 atoms): 674 s on 8 vCPUs (AMD EPYC).", "CCSD(T) in a triple-zeta basis, and MP2 in that and a quadruple-zeta one, in PySCF, 2 runs (9 to 11 atoms): 1,500 to 2,026 s each on 16 vCPUs (AMD EPYC).", "CCSD(T) in a triple-zeta basis, and MP2 in that and a quadruple-zeta one, in PySCF (5 atoms): 423 s on 8 vCPUs (AMD EPYC).", "CCSD(T) in a triple-zeta basis, and MP2 in that and a quadruple-zeta one, in PySCF, 2 runs (2 to 6 atoms): 4 to 28 s each on 4 vCPUs (AMD EPYC)."]}